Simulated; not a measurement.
{"formula": "Ba6Cu2N", "space_group": "P2_1/c", "property": "Bader charges", "method": {"name": "r²SCAN, with Bader's analysis of the density", "program": "our DFT code", "known_error": "In our tests on over 100 crystals, our DFT code's and VASP's mean charges of an element differed by 0.01 e in the median, and by about 0.3 e at most, in perchlorates, where our DFT code's match a calculation with all the electrons."}, "notes": ["Sites are numbered by element in the order of the structure's list, and are given only where an element's atoms differ by 0.05 e or more.", "A Bader charge is not an oxidation state: in a salt it's usually smaller, and in an alloy it also counts how the atoms share the space.", "Our own script averages the atoms' charges, and gives any maximum of the density on a bond between two like atoms of a non-metal or metalloid to those atoms.", "Electrons between the atoms, as in an electride, count as an atom's unless the density has a maximum there."], "values": {"mean_charges_e": {"Ba": 0.86, "Cu": -1.66, "N": -1.87}, "charges_of_unlike_sites_e": {"Ba1": 0.86, "Ba2": 0.82, "Ba3": 0.92}, "mean_basin_volumes_Å3": {"Ba": 40.1, "Cu": 47.1, "N": 19.9}}, "structure": {"cell": {"a": 7.651, "b": 8.388, "c": 13.496, "beta": 125.04}, "sites": [["Ba", "4e", 0.1137, 0.0361, 0.2322], ["Ba", "4e", 0.209, 0.7066, 0.0579], ["Ba", "4e", 0.3634, 0.1559, 0.0656], ["Cu", "4e", 0.289, 0.1057, 0.746], ["N", "2a", 0, 0, 0]], "relaxed_in": "r²SCAN", "starting_structure": "a guess, made by putting other elements into a known structure and scaling its cell"}, "ground_state": {"method": "r²SCAN", "program": "our DFT code", "energy_above_hull_meV_per_atom": 81, "magnetic_order": "none"}, "run_times": {"this_property": ["Our DFT code, r²SCAN single point with Bader charges (18 atoms, 140 k-points): 53 s on 16 vCPUs (Intel Xeon)."]}}